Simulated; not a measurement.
{"material": "P6₃/mmc LiNbO₂(0001) on Pbam Ca₂SnO₄(010)", "family": "junctions of semiconductors and insulators", "design": {"substrate": "Ca2SnO4", "film": "LiNbO2", "fit": 1}, "method": "One abrupt interface between two stoichiometric slabs in vacuum, at 0 K, with the film strained to the substrate. Indices are on the axes of each space group's standard setting. Each crystal was relaxed beforehand in r²SCAN+rVV10 in VASP. The learned potential PET-MAD ranked its faces and endings, and with D3 chose the arrangement, and but for magnetic metals and some other magnets set the film's thinning and inner displacements and each slab's far face, which DFT holds as they are. r²SCAN+rVV10 in our DFT code (PAW, 480 eV, dipole correction) relaxed up to 6 Å on each side of the interface, and the same atoms of each slab alone, for up to three pairs of endings. The values are those of the pair with the highest work of separation less the cost of its two cuts, which is the potential's less what the bare slabs gain in DFT. Band edges are those of the unstrained bulk crystals in HSE06, plus any spin–orbit shift from r²SCAN in VASP, lined up by the atoms' potentials in each slab's middle, and followed to the interface along any field there.", "check_against_measurements": {"summary": "The valence offsets were compared with published measurements on 103 pairs, whatever face was measured, and the conduction offsets on 40, many of them derived from measured gaps. They were 0.91 and 0.93 eV off (root mean square). Half of the valence offsets were within 0.38 eV, but 19 missed by over 1 eV, and the worst by 3.9 eV. Sorted afterwards, those with a face that is said to be made neutral by a partly filled plane, or with a warning of a field, did no better than predicting no change, and those with a gap of over 6 eV were about 1.2 eV off. The work and the dipole are unchecked. About a fifth of the library was added after this comparison: most of its magnets, ordered alloys and semimetals, every crystal of over 24 atoms, and those with Pr, Nd or a noble gas.", "properties": {"valence offset": {"bar": "missed, with a mean error in a change of 0.92 eV, against a bar of 0.35 and 1.76 for predicting no change", "least_change_taken_as_resolved": "0.95 eV"}, "conduction offset": {"bar": "missed, with a mean error in a change of 0.70 eV, against a bar of 0.35 and 1.42 for predicting no change", "least_change_taken_as_resolved": "0.95 eV"}}}, "warnings": ["Nothing tests how far the two crystals would react in time, or whether this interface could be grown. Other faces, endings or oxygen contents can give very different values."], "caution": "Some of these results are doubtful; see the notes after them.", "substrate": {"formula": "Ca2SnO4", "space_group": "Pbam", "lattice_lengths_A": [5.748, 9.68, 3.268], "face": "(010)", "cells_in_the_ending": 1, "outer_planes_before_relaxing": "CaO, O at 1.4 Å, Sn at 1.9 Å, O at 2.3 Å", "on_the_relaxed_bare_face": "each element's outermost atom lies at a depth of 0.0 Å for O, 0.2 Å for Ca and 1.7 Å for Sn", "hse06_gap_eV": 4.47, "r2scan_rvv10_gap_without_spin_orbit_coupling_eV": 3.46, "spin_orbit_coupling_included": true, "bare_ionisation_energy_eV": 6.0, "bare_electron_affinity_eV": 1.53}, "film": {"formula": "LiNbO2", "space_group": "P6_3/mmc", "lattice_lengths_A": [2.896, 2.896, 10.366], "face": "(0001)", "cells_in_the_ending": 2, "outer_planes_before_relaxing": "Li, O₂ at 1.3 Å, Nb₂ at 2.6 Å", "on_the_relaxed_bare_face": "each element's outermost atom lies at a depth of 0.0 Å for Li, 0.9 Å for O and 2.3 Å for Nb", "note": "The lattice lengths are the unstrained crystal's, and the bare levels the strained film's.", "hse06_gap_eV": 2.36, "r2scan_rvv10_gap_without_spin_orbit_coupling_eV": 1.85, "spin_orbit_coupling_included": true, "bare_ionisation_energy_eV": 1.63, "bare_electron_affinity_eV": -0.73}, "fit": "8 cells of LiNbO₂(0001) on 3 of Ca₂SnO₄(010), with [11-20] along [100], in 56.4 Å² and 212 atoms; the film is strained by −0.8% and −2.3% in the plane and +0.6% along its normal", "values": {"valence_offset_eV": 3.4, "conduction_offset_eV": 1.28, "work_of_separation_J_per_m2": 1.89, "shortest_distance_across_A": 1.78, "interface_dipole_eV": -0.98, "alignment": "staggered (type II), with the lower conduction edge in Ca₂SnO₄ and the higher valence edge in LiNbO₂"}, "standard_errors": {}, "definitions": {"valence_offset_eV": "The film's valence edge less the substrate's.", "conduction_offset_eV": "The film's conduction edge less the substrate's.", "work_of_separation_J_per_m2": "The energy to part the interface into two relaxed slabs, with the film still strained.", "shortest_distance_across_A": "The shortest distance between an atom of the substrate and one of the film.", "interface_dipole_eV": "How far joining raises the film's levels against the substrate's, from where a common vacuum level puts them."}, "search": ["the learned potential PET-MAD, with D3's dispersion, relaxed 48 placings of 3 pairs of endings, and has a work of separation of 2.17 J/m² for this one", "Ca₂SnO₄ ends, before relaxing and in one cell of its face, in CaO, O at 1.4 Å, Sn at 1.9 Å, O at 2.3 Å", "LiNbO₂(0001) is made neutral by a partly filled outer plane, and ends, before relaxing and in 2 cells of its face, in Li, O₂ at 1.3 Å, Nb₂ at 2.6 Å"], "other_endings": ["in the same DFT with Ca₂SnO₄ ending in CaO, CaO at 1.3 Å, O at 2.6 Å, which ranks 0.24 J/m² behind: valence offset +3.67 eV, conduction offset +1.55 eV, dipole −0.75 eV and work of separation 1.66 J/m², with a bare ionisation energy of 6.05 eV for Ca₂SnO₄ and Li–O nearest across (its joined cell's furthest atom, of Li, moved 2.98 Å; less sure, for states deep in a bare slab's gap, a rearranged joined cell and a rearranged bare slab)", "in the same DFT with Ca₂SnO₄ ending in O, Sn at 0.5 Å, O at 1.0 Å, CaO at 2.3 Å, which ranks 0.72 J/m² behind: valence offset +2.99 eV, conduction offset +0.87 eV, dipole −3.29 eV and work of separation 1.17 J/m², with a bare ionisation energy of 7.91 eV for Ca₂SnO₄ and Li–O nearest across (its joined cell's furthest atom, of Li, moved 2.76 Å; less sure, for next to no gap in the joined cell, states deep in a bare slab's gap, a rearranged joined cell, a rearranged bare slab and the start of a reaction or of mixing)"], "bonding": "shortest distance across 1.78 Å (Li–O, the film's atom first); contacts within 1.17 times their covalent radii and 0.7 Å of both atoms' shortest: Li–O 12.4 per nm² at 1.78–2.18 Å, O–Ca 12.4 per nm² at 2.35–2.68 Å, Li–Ca 1.8 per nm² at 2.65 Å", "structure": {"cell_A": [[0.0, 5.748, 0.0], [-9.804, 0.0, 0.0], [0.0, 0.0, 53.76]], "symbols": "O Ca O Sn O Ca O O Ca O Sn O Ca O O Ca O Sn O Ca O O Ca O Sn O Ca O O Ca O Sn O Ca O O Ca O Sn O Ca O O Ca O Sn O Ca O O Ca O Sn O Ca O O Ca O Sn O Ca O O Ca O Sn O Ca O O Ca O Sn O Ca O O Ca O Sn O Ca O Li O O Nb Nb O O Li Li O O Nb Nb O O Li Li O O Nb Nb O O Li Li O O Nb Nb O O Li Li O O Nb Nb O O Li Li O O Nb Nb O O Li Li O O Nb Nb O O Li Li O O Nb Nb O O Li Li O O Nb Nb O O Li Li O O Nb Nb O O Li Li O O Nb Nb O O Li Li O O Nb Nb O O Li Li O O Nb Nb O O Li Li O O Nb Nb O O Li Li O O Nb Nb O O Li Li O O Nb Nb O O Li", "substrate_atoms": 84, "positions_from_the_learned_potential_A": [[-4.9, 3.88, 7.17], [-6.54, 5.24, 7.4], [-6.54, 1.51, 8.47], [-4.9, 2.85, 8.9], [-6.54, 4.14, 9.48], [-6.53, 0.41, 10.72], [-4.9, 2.08, 10.78], [-4.9, 4.96, 11.9], [-6.54, 3.28, 12.0], [-6.54, 1.31, 13.28], [-4.9, 0.0, 13.76], [-6.54, 4.44, 14.23], [-6.54, 2.47, 15.51], [-4.9, 0.79, 15.63], [-4.9, 3.66, 16.73], [-6.54, 5.35, 16.84], [-6.54, 1.57, 18.12], [-4.9, 2.87, 18.6], [-6.54, 4.18, 19.07], [-6.54, 0.43, 20.32], [-4.89, 2.09, 20.46], [-4.88, 4.94, 21.61], [-6.54, 3.3, 21.64], [-6.53, 1.3, 22.71], [-4.94, 0.15, 23.38], [-6.56, 4.64, 24.14], [-6.53, 2.81, 25.57], [-5.03, 1.11, 25.15], [-1.64, 3.88, 7.17], [-3.27, 5.24, 7.4], [-3.27, 1.51, 8.47], [-1.63, 2.85, 8.9], [-3.27, 4.14, 9.48], [-3.27, 0.41, 10.72], [-1.63, 2.08, 10.78], [-1.64, 4.96, 11.9], [-3.27, 3.28, 12.0], [-3.27, 1.31, 13.28], [-1.63, 0.0, 13.76], [-3.27, 4.44, 14.23], [-3.27, 2.47, 15.51], [-1.63, 0.79, 15.63], [-1.63, 3.66, 16.73], [-3.27, 5.35, 16.84], [-3.27, 1.57, 18.12], [-1.63, 2.87, 18.6], [-3.27, 4.18, 19.07], [-3.27, 0.41, 20.31], [-1.64, 2.09, 20.46], [-1.65, 4.94, 21.66], [-3.27, 3.28, 21.6], [-3.28, 1.37, 22.9], [-1.61, 0.14, 23.43], [-3.31, 4.66, 24.22], [-3.3, 2.52, 25.12], [-1.53, 1.25, 25.08], [-8.17, 3.88, 7.17], [-0.0, 5.24, 7.4], [-0.0, 1.51, 8.47], [-8.17, 2.85, 8.9], [-0.0, 4.14, 9.48], [-9.8, 0.41, 10.72], [-8.17, 2.08, 10.78], [-8.17, 4.96, 11.9], [0.0, 3.28, 12.0], [0.0, 1.31, 13.28], [-8.17, 0.0, 13.76], [0.0, 4.44, 14.23], [0.0, 2.47, 15.51], [-8.17, 0.79, 15.63], [-8.17, 3.66, 16.73], [0.0, 5.35, 16.84], [0.0, 1.57, 18.12], [-8.17, 2.87, 18.6], [0.0, 4.18, 19.07], [-9.8, 0.42, 20.33], [-8.17, 2.1, 20.46], [-8.18, 4.94, 21.62], [-9.8, 3.29, 21.64], [-9.8, 1.31, 22.76], [-8.15, 0.2, 23.37], [-9.75, 4.69, 24.22], [-9.76, 2.75, 25.49], [-8.11, 1.26, 25.11], [-8.98, 1.65, 46.59], [-9.79, 3.1, 45.75], [-7.31, 4.58, 45.68], [-0.78, 4.57, 44.41], [-8.14, 0.24, 44.35], [-9.77, 3.14, 43.06], [-7.33, 4.55, 43.03], [-8.95, 1.69, 41.79], [-8.96, 4.56, 41.79], [-0.78, 4.56, 40.52], [-8.14, 0.25, 40.52], [-9.77, 3.12, 39.19], [-7.32, 4.56, 39.19], [-0.78, 4.56, 37.85], [-8.13, 0.25, 37.85], [-8.96, 1.69, 36.58], [-8.96, 4.56, 36.58], [-9.78, 3.12, 35.31], [-7.32, 4.56, 35.31], [-0.78, 4.56, 33.97], [-8.14, 0.25, 33.97], [-9.78, 3.12, 32.64], [-7.32, 4.56, 32.64], [-8.95, 1.69, 31.38], [-8.94, 4.56, 31.37], [-0.79, 4.56, 30.13], [-8.12, 0.24, 30.14], [-9.77, 3.13, 28.78], [-7.32, 4.55, 28.76], [-0.75, 4.58, 27.43], [-8.14, 0.23, 27.53], [-9.21, 5.71, 25.96], [-1.63, 3.09, 46.59], [-2.43, 4.53, 45.75], [-9.77, 0.27, 45.68], [-3.23, 0.26, 44.41], [-0.79, 1.68, 44.35], [-2.41, 4.58, 43.06], [-9.78, 0.24, 43.03], [-1.59, 3.13, 41.79], [-1.6, 0.25, 41.79], [-3.23, 0.25, 40.52], [-0.78, 1.69, 40.52], [-2.42, 4.56, 39.19], [-9.77, 0.25, 39.19], [-3.23, 0.25, 37.85], [-0.78, 1.69, 37.85], [-1.6, 3.12, 36.58], [-1.6, 0.25, 36.58], [-2.42, 4.56, 35.31], [-9.78, 0.25, 35.31], [-3.24, 0.25, 33.97], [-0.78, 1.69, 33.97], [-2.42, 4.56, 32.64], [-9.78, 0.25, 32.64], [-1.6, 3.13, 31.37], [-1.61, 0.25, 31.37], [-3.24, 0.25, 30.1], [-0.79, 1.7, 30.13], [-2.42, 4.56, 28.77], [-9.76, 0.25, 28.83], [-3.23, 0.26, 27.48], [-0.75, 1.67, 27.53], [-1.67, 0.24, 26.51], [-4.08, 4.52, 46.59], [-4.88, 0.22, 45.75], [-2.41, 1.7, 45.68], [-5.68, 1.7, 44.41], [-3.24, 3.11, 44.35], [-4.87, 0.26, 43.06], [-2.43, 1.67, 43.03], [-4.04, 4.57, 41.79], [-4.06, 1.68, 41.79], [-5.68, 1.69, 40.52], [-3.23, 3.12, 40.52], [-4.87, 0.25, 39.19], [-2.42, 1.69, 39.19], [-5.68, 1.69, 37.85], [-3.23, 3.12, 37.85], [-4.05, 4.56, 36.58], [-4.05, 1.69, 36.58], [-4.87, 0.25, 35.31], [-2.42, 1.69, 35.31], [-5.69, 1.69, 33.97], [-3.24, 3.12, 33.97], [-4.87, 0.25, 32.64], [-2.42, 1.69, 32.64], [-4.05, 4.57, 31.36], [-4.06, 1.69, 31.35], [-5.68, 1.7, 30.11], [-3.25, 3.14, 30.1], [-4.88, 0.26, 28.76], [-2.42, 1.71, 28.78], [-5.73, 1.7, 27.52], [-3.23, 3.14, 27.44], [-4.16, 5.38, 25.99], [-6.53, 0.21, 46.59], [-7.34, 1.66, 45.75], [-4.86, 3.14, 45.68], [-8.13, 3.13, 44.41], [-5.69, 4.55, 44.35], [-7.32, 1.7, 43.06], [-4.88, 3.11, 43.03], [-6.49, 0.26, 41.79], [-6.51, 3.12, 41.79], [-8.14, 3.12, 40.52], [-5.68, 4.56, 40.52], [-7.32, 1.69, 39.19], [-4.87, 3.12, 39.19], [-8.13, 3.12, 37.85], [-5.68, 4.56, 37.85], [-6.5, 0.25, 36.58], [-6.5, 3.12, 36.58], [-7.32, 1.69, 35.31], [-4.87, 3.12, 35.31], [-8.14, 3.12, 33.97], [-5.69, 4.56, 33.97], [-7.32, 1.69, 32.64], [-4.87, 3.12, 32.64], [-6.5, 0.25, 31.36], [-6.49, 3.13, 31.36], [-8.13, 3.13, 30.12], [-5.67, 4.57, 30.09], [-7.34, 1.69, 28.79], [-4.87, 3.14, 28.74], [-8.15, 3.13, 27.43], [-5.68, 4.58, 27.37], [-6.61, 0.18, 25.99]], "relaxed_positions_A": [[-4.9, 3.88, 7.17], [-6.54, 5.24, 7.4], [-6.54, 1.51, 8.47], [-4.9, 2.85, 8.9], [-6.54, 4.14, 9.48], [-6.53, 0.41, 10.72], [-4.9, 2.08, 10.78], [-4.9, 4.96, 11.9], [-6.54, 3.28, 12.0], [-6.54, 1.31, 13.28], [-4.9, 0.0, 13.76], [-6.54, 4.44, 14.23], [-6.54, 2.47, 15.51], [-4.9, 0.79, 15.63], [-4.9, 3.66, 16.73], [-6.54, 5.35, 16.84], [-6.54, 1.57, 18.12], [-4.9, 2.87, 18.6], [-6.54, 4.18, 19.07], [-6.54, 0.41, 20.36], [-4.89, 2.08, 20.45], [-4.88, 4.92, 21.61], [-6.54, 3.29, 21.67], [-6.52, 1.27, 22.68], [-4.94, 0.13, 23.39], [-6.56, 4.62, 24.11], [-6.54, 2.85, 25.63], [-5.03, 1.11, 25.14], [-1.64, 3.88, 7.17], [-3.27, 5.24, 7.4], [-3.27, 1.51, 8.47], [-1.63, 2.85, 8.9], [-3.27, 4.14, 9.48], [-3.27, 0.41, 10.72], [-1.63, 2.08, 10.78], [-1.64, 4.96, 11.9], [-3.27, 3.28, 12.0], [-3.27, 1.31, 13.28], [-1.63, 0.0, 13.76], [-3.27, 4.44, 14.23], [-3.27, 2.47, 15.51], [-1.63, 0.79, 15.63], [-1.63, 3.66, 16.73], [-3.27, 5.35, 16.84], [-3.27, 1.57, 18.12], [-1.63, 2.87, 18.6], [-3.27, 4.18, 19.07], [-3.27, 0.4, 20.36], [-1.64, 2.08, 20.45], [-1.65, 4.91, 21.67], [-3.27, 3.27, 21.63], [-3.27, 1.33, 22.87], [-1.61, 0.12, 23.44], [-3.31, 4.63, 24.21], [-3.3, 2.5, 25.18], [-1.51, 1.26, 25.07], [-8.17, 3.88, 7.17], [-0.0, 5.24, 7.4], [-0.0, 1.51, 8.47], [-8.17, 2.85, 8.9], [-0.0, 4.14, 9.48], [-9.8, 0.41, 10.72], [-8.17, 2.08, 10.78], [-8.17, 4.96, 11.9], [0.0, 3.28, 12.0], [0.0, 1.31, 13.28], [-8.17, 0.0, 13.76], [0.0, 4.44, 14.23], [0.0, 2.47, 15.51], [-8.17, 0.79, 15.63], [-8.17, 3.66, 16.73], [0.0, 5.35, 16.84], [0.0, 1.57, 18.12], [-8.17, 2.87, 18.6], [0.0, 4.18, 19.07], [-9.8, 0.41, 20.38], [-8.17, 2.09, 20.45], [-8.18, 4.92, 21.62], [-9.8, 3.27, 21.67], [-9.8, 1.26, 22.71], [-8.15, 0.19, 23.39], [-9.75, 4.68, 24.21], [-9.77, 2.79, 25.59], [-8.11, 1.29, 25.09], [-8.99, 1.65, 46.63], [-9.79, 3.1, 45.79], [-7.32, 4.58, 45.72], [-0.79, 4.57, 44.45], [-8.15, 0.24, 44.39], [-9.77, 3.14, 43.1], [-7.34, 4.55, 43.07], [-8.95, 1.69, 41.83], [-8.96, 4.56, 41.83], [-0.79, 4.56, 40.56], [-8.14, 0.25, 40.56], [-9.78, 3.12, 39.23], [-7.33, 4.56, 39.23], [-0.79, 4.56, 37.89], [-8.14, 0.25, 37.89], [-8.96, 1.69, 36.62], [-8.96, 4.56, 36.62], [-9.78, 3.12, 35.35], [-7.33, 4.56, 35.35], [-0.79, 4.56, 34.01], [-8.15, 0.25, 34.01], [-9.78, 3.13, 32.68], [-7.33, 4.56, 32.68], [-8.96, 1.69, 31.42], [-8.95, 4.56, 31.41], [-0.79, 4.56, 30.14], [-8.13, 0.24, 30.15], [-9.77, 3.13, 28.8], [-7.32, 4.55, 28.78], [-0.75, 4.58, 27.42], [-8.13, 0.22, 27.53], [-9.23, 5.76, 25.98], [-1.64, 3.09, 46.63], [-2.44, 4.54, 45.79], [-9.77, 0.27, 45.72], [-3.24, 0.26, 44.45], [-0.8, 1.68, 44.39], [-2.42, 4.58, 43.1], [-9.79, 0.24, 43.07], [-1.6, 3.13, 41.83], [-1.61, 0.25, 41.83], [-3.24, 0.25, 40.56], [-0.79, 1.69, 40.56], [-2.43, 4.56, 39.23], [-9.78, 0.25, 39.23], [-3.24, 0.25, 37.89], [-0.79, 1.69, 37.89], [-1.61, 3.12, 36.62], [-1.61, 0.25, 36.62], [-2.43, 4.56, 35.35], [-9.78, 0.25, 35.35], [-3.24, 0.25, 34.01], [-0.79, 1.69, 34.01], [-2.43, 4.56, 32.68], [-9.78, 0.25, 32.68], [-1.61, 3.13, 31.41], [-1.61, 0.25, 31.41], [-3.24, 0.25, 30.12], [-0.79, 1.69, 30.15], [-2.42, 4.55, 28.78], [-9.76, 0.24, 28.83], [-3.23, 0.26, 27.48], [-0.75, 1.67, 27.52], [-1.68, 0.24, 26.52], [-4.09, 4.52, 46.63], [-4.89, 0.22, 45.79], [-2.42, 1.71, 45.72], [-5.69, 1.7, 44.45], [-3.25, 3.11, 44.39], [-4.87, 0.27, 43.1], [-2.44, 1.68, 43.07], [-4.05, 4.57, 41.83], [-4.06, 1.68, 41.83], [-5.69, 1.69, 40.56], [-3.24, 3.13, 40.56], [-4.88, 0.25, 39.23], [-2.43, 1.69, 39.23], [-5.69, 1.69, 37.89], [-3.24, 3.13, 37.89], [-4.06, 4.56, 36.62], [-4.06, 1.69, 36.62], [-4.88, 0.25, 35.35], [-2.43, 1.69, 35.35], [-5.69, 1.69, 34.01], [-3.24, 3.12, 34.01], [-4.88, 0.25, 32.68], [-2.43, 1.69, 32.68], [-4.06, 4.56, 31.39], [-4.06, 1.69, 31.4], [-5.68, 1.69, 30.12], [-3.24, 3.13, 30.11], [-4.88, 0.26, 28.78], [-2.42, 1.7, 28.8], [-5.74, 1.69, 27.51], [-3.23, 3.13, 27.45], [-4.21, 5.38, 26.04], [-6.54, 0.21, 46.63], [-7.34, 1.66, 45.79], [-4.87, 3.14, 45.72], [-8.14, 3.13, 44.45], [-5.7, 4.55, 44.39], [-7.32, 1.7, 43.1], [-4.89, 3.11, 43.07], [-6.5, 0.26, 41.83], [-6.51, 3.12, 41.83], [-8.14, 3.13, 40.56], [-5.69, 4.56, 40.56], [-7.33, 1.69, 39.23], [-4.88, 3.12, 39.23], [-8.14, 3.13, 37.89], [-5.69, 4.56, 37.89], [-6.51, 0.25, 36.62], [-6.51, 3.12, 36.62], [-7.33, 1.69, 35.35], [-4.88, 3.12, 35.35], [-8.15, 3.12, 34.01], [-5.69, 4.56, 34.01], [-7.33, 1.69, 32.68], [-4.88, 3.13, 32.68], [-6.51, 0.25, 31.4], [-6.5, 3.13, 31.4], [-8.13, 3.13, 30.14], [-5.68, 4.56, 30.11], [-7.33, 1.68, 28.81], [-4.87, 3.13, 28.76], [-8.15, 3.12, 27.43], [-5.68, 4.58, 27.36], [-6.62, 0.24, 26.11]], "largest_force_eV_per_A": 0.011}, "notes_on_the_results": {"warnings": ["Alone, the slab of LiNbO₂ has states deep in its gap, as a face that isn't fully reconstructed does. Its bare levels, the dipole and the work may therefore be far from a real surface's, and so may the line-up where the crystals hardly bond.", "The joined cell has rearranged, moving an atom of Li in LiNbO₂ by 3.7 Å, and another search could end elsewhere.", "Alone, the slab of LiNbO₂ has rearranged, moving an atom of Li by 2.8 Å. Its bare levels are that slab's, and the work is measured against it."]}, "run_times": ["structure search with the learned potential PET-MAD and D3 (212 atoms): 470 s on 16 vCPUs (Intel Xeon).", "r²SCAN+rVV10 potentials and edges of a bulk crystal in our DFT code, 2 runs (8 to 14 atoms): 8 to 17 s each on 16 vCPUs (AMD EPYC, Intel Xeon).", "HSE06 band edges of a bulk crystal in our DFT code, 2 runs (8 to 14 atoms): 5 to 13 s each on 16 vCPUs (AMD EPYC).", "r²SCAN+rVV10 relaxation of a slab in our DFT code, 6 runs (84 to 212 atoms): 60 to 1,443 s each on 16 vCPUs (AMD EPYC, Intel Xeon).", "r²SCAN+rVV10 single point of a slab in our DFT code, 6 runs (84 to 212 atoms): 45 to 510 s each on 16 vCPUs (Intel Xeon).", "r²SCAN+rVV10 relaxation of a slab in our DFT code (128 atoms): 564 s on 16 vCPUs (Intel Xeon).", "r²SCAN+rVV10 single point of a slab in our DFT code (128 atoms): 218 s on 16 vCPUs (Intel Xeon)."]}